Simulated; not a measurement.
{"material": "I-42m Cu₂ZnSiTe₄(001) on Pnma LaAsTe(101)", "family": "junctions of semiconductors and insulators", "design": {"substrate": "LaAsTe", "film": "Cu2ZnSiTe4", "fit": 1}, "method": "One abrupt interface between two stoichiometric slabs in vacuum, at 0 K, with the film strained to the substrate. Indices are on the axes of each space group's standard setting. Each crystal was relaxed beforehand in r²SCAN+rVV10 in VASP. The learned potential PET-MAD ranked its faces and endings, and with D3 chose the arrangement, and but for magnetic metals and some other magnets set the film's thinning and inner displacements and each slab's far face, which DFT holds as they are. r²SCAN+rVV10 in our DFT code (PAW, 480 eV, dipole correction) relaxed up to 6 Å on each side of the interface, and the same atoms of each slab alone, for up to three pairs of endings. The values are those of the pair with the highest work of separation less the cost of its two cuts, which is the potential's less what the bare slabs gain in DFT. Band edges are those of the unstrained bulk crystals in HSE06, plus any spin–orbit shift, lined up by the atoms' potentials in each slab's middle, and followed to the interface along any field there. The spin–orbit shifts of LaAsTe are HSE06's own, on that build. They're how far the whole zone's edges move, against the mean potential, when the coupling is turned on. The spin–orbit shifts of Cu₂ZnSiTe₄ are from r²SCAN in VASP.", "check_against_measurements": {"summary": "The valence offsets were compared with published measurements on 103 pairs, whatever face was measured, and the conduction offsets on 40, many of them derived from measured gaps. They were 0.91 and 0.93 eV off (root mean square). Half of the valence offsets were within 0.38 eV, but 19 missed by over 1 eV, and the worst by 3.9 eV. Sorted afterwards, those with a face that is said to be made neutral by a partly filled plane, or with a warning of a field, did no better than predicting no change, and those with a gap of over 6 eV were about 1.2 eV off. The work and the dipole are unchecked. About a fifth of the library was added after this comparison: most of its magnets, ordered alloys and semimetals, every crystal of over 24 atoms, and those with Pr, Nd or a noble gas.", "properties": {"valence offset": {"bar": "missed, with a mean error in a change of 0.92 eV, against a bar of 0.35 and 1.76 for predicting no change", "least_change_taken_as_resolved": "0.95 eV"}, "conduction offset": {"bar": "missed, with a mean error in a change of 0.70 eV, against a bar of 0.35 and 1.42 for predicting no change", "least_change_taken_as_resolved": "0.95 eV"}}}, "known_limit": "Our DFT code often warns that a k-mesh, which is shifted off Γ, lacks the crystal's symmetry. For 107 bulk crystals with that warning, the HSE06 gaps were within 0.1 eV of VASP's. Its effect on the slabs is untested.", "warnings": ["Nothing tests how far the two crystals would react in time, or whether this interface could be grown. Other faces, endings or oxygen contents can give very different values."], "caution": "Some of these results are doubtful; see the notes after them.", "substrate": {"formula": "LaAsTe", "space_group": "Pnma", "lattice_lengths_A": [7.898, 4.183, 10.36], "face": "(101)", "cells_in_the_ending": 1, "outer_planes_before_relaxing": "LaTe, Te at 1.2 Å, LaAs at 2.0 Å, As at 2.5 Å", "on_the_relaxed_bare_face": "each element's outermost atom lies at a depth of 0.0 Å for Te, 0.4 Å for La and 2.1 Å for As", "hse06_gap_eV": 0.4, "r2scan_rvv10_gap_without_spin_orbit_coupling_eV": 0.27, "spin_orbit_coupling_included": true, "bare_ionisation_energy_eV": 4.15, "bare_electron_affinity_eV": 3.75}, "film": {"formula": "Cu2ZnSiTe4", "space_group": "I-42m", "lattice_lengths_A": [5.952, 5.952, 11.845], "face": "(001)", "cells_in_the_ending": 1, "outer_planes_before_relaxing": "Cu, Te₂ at 1.4 Å, ZnSi at 3.0 Å (the cut goes through a plane of Cu₂, and leaves it partly filled, with Cu)", "on_the_relaxed_bare_face": "each element's outermost atom lies at a depth of 0.0 Å for Cu, 0.1 Å for Te, 1.7 Å for Zn and 1.7 Å for Si", "note": "The lattice lengths are the unstrained crystal's, and the bare levels the strained film's.", "hse06_gap_eV": 0.88, "r2scan_rvv10_gap_without_spin_orbit_coupling_eV": 0.5, "spin_orbit_coupling_included": true, "bare_ionisation_energy_eV": 4.74, "bare_electron_affinity_eV": 3.86}, "fit": "3 cells of Cu₂ZnSiTe₄(001) on 2 of LaAsTe(101), with [1-10] along [010], in 109.0 Å² and 192 atoms; the film is strained by +3.2% and −0.6% in the plane and −1.6% along its normal", "values": {"valence_offset_eV": -0.08, "conduction_offset_eV": 0.4, "work_of_separation_J_per_m2": 0.5, "shortest_distance_across_A": 2.57, "interface_dipole_eV": 0.51, "alignment": "between types I and II, as the two valence edges are nearly level"}, "standard_errors": {}, "definitions": {"valence_offset_eV": "The film's valence edge less the substrate's.", "conduction_offset_eV": "The film's conduction edge less the substrate's.", "work_of_separation_J_per_m2": "The energy to part the interface into two relaxed slabs, with the film still strained.", "shortest_distance_across_A": "The shortest distance between an atom of the substrate and one of the film.", "interface_dipole_eV": "How far joining raises the film's levels against the substrate's, from where a common vacuum level puts them."}, "search": ["the learned potential PET-MAD, with D3's dispersion, relaxed 32 placings, and has a work of separation of 0.49 J/m² for this one", "LaAsTe ends, before relaxing and in one cell of its face, in LaTe, Te at 1.2 Å, LaAs at 2.0 Å, As at 2.5 Å", "Cu₂ZnSiTe₄ ends, before relaxing and in one cell of its face, in Cu, Te₂ at 1.4 Å, ZnSi at 3.0 Å (the cut goes through a plane of Cu₂, and leaves it partly filled, with Cu)"], "other_endings": [], "bonding": "shortest distance across 2.57 Å (Cu–Te, the film's atom first); contacts within 1.17 times their covalent radii and 0.7 Å of both atoms' shortest: Cu–Te 2.8 per nm² at 2.57–2.67 Å, Cu–La 1.8 per nm² at 3.14–3.21 Å, Te–La 1.8 per nm² at 3.22–3.26 Å", "structure": {"cell_A": [[-8.367, 0.0, 0.0], [-4.183, -13.027, 0.0], [0.0, 0.0, 61.44]], "symbols": "Te La Te As La As As La As Te La Te Te La Te As La As As La As Te La Te Te La Te As La As As La As Te La Te Te La Te As La As As La As Te La Te Te La Te As La As As La As Te La Te Te La Te As La As As La As Te La Te Te La Te As La As As La As Te La Te Te La Te As La As As La As Te La Te Cu Te Te Zn Si Te Te Cu Cu Te Te Zn Si Te Te Cu Cu Te Te Zn Si Te Te Cu Cu Te Te Zn Si Te Te Cu Cu Te Te Zn Si Te Te Cu Cu Te Te Zn Si Te Te Cu Cu Te Te Zn Si Te Te Cu Cu Te Te Zn Si Te Te Cu Cu Te Te Zn Si Te Te Cu Cu Te Te Zn Si Te Te Cu Cu Te Te Zn Si Te Te Cu Cu Te Te Zn Si Te Te Cu", "substrate_atoms": 96, "positions_from_the_learned_potential_A": [[-5.24, -11.73, 6.72], [-7.34, -9.37, 7.25], [-7.31, -6.29, 7.96], [-5.24, -2.71, 8.78], [-7.33, -0.19, 8.82], [-5.25, -8.59, 9.35], [-7.33, -10.08, 10.03], [-5.22, -5.4, 10.26], [-7.33, -2.83, 10.31], [-5.23, -12.52, 11.19], [-5.23, -9.34, 12.32], [-7.32, -6.86, 12.38], [-5.23, -3.49, 13.11], [-7.32, -1.02, 13.17], [-7.32, -10.89, 14.27], [-5.23, -7.46, 15.09], [-7.32, -4.96, 15.13], [-5.23, -0.32, 15.57], [-7.32, -1.8, 16.2], [-5.23, -10.18, 16.64], [-7.32, -7.68, 16.68], [-5.23, -4.25, 17.5], [-5.23, -1.1, 18.6], [-7.32, -11.65, 18.66], [-5.23, -8.28, 19.39], [-7.32, -5.8, 19.45], [-7.32, -2.65, 20.55], [-5.23, -12.25, 21.37], [-7.32, -9.75, 21.41], [-5.23, -5.1, 21.85], [-7.32, -6.59, 22.48], [-5.23, -1.94, 22.93], [-7.32, -12.46, 22.96], [-5.23, -9.04, 23.78], [-5.23, -5.89, 24.88], [-7.32, -3.41, 24.94], [-5.23, -0.04, 25.67], [-7.32, -10.59, 25.73], [-7.31, -7.4, 26.87], [-5.23, -4.05, 27.77], [-7.32, -1.49, 27.82], [-5.23, -9.82, 28.0], [-7.32, -11.33, 28.66], [-5.23, -6.66, 29.25], [-7.33, -4.17, 29.32], [-5.24, -0.81, 30.11], [-5.2, -10.56, 30.84], [-7.37, -8.29, 31.19], [-9.43, -11.73, 6.72], [-3.15, -9.37, 7.25], [-3.13, -6.29, 7.96], [-1.06, -2.71, 8.78], [-3.14, -0.19, 8.82], [-9.43, -8.59, 9.35], [-11.51, -10.08, 10.03], [-9.41, -5.4, 10.26], [-3.15, -2.83, 10.31], [-9.41, -12.52, 11.19], [-9.41, -9.34, 12.32], [-3.14, -6.86, 12.38], [-9.41, -3.49, 13.11], [-3.14, -1.02, 13.17], [-11.5, -10.89, 14.27], [-9.41, -7.46, 15.09], [-3.14, -4.96, 15.13], [-1.05, -0.32, 15.57], [-3.14, -1.8, 16.2], [-9.41, -10.18, 16.64], [-3.14, -7.68, 16.68], [-9.41, -4.25, 17.5], [-1.05, -1.1, 18.6], [-11.5, -11.65, 18.66], [-9.41, -8.28, 19.39], [-3.14, -5.8, 19.45], [-3.14, -2.65, 20.55], [-9.41, -12.25, 21.37], [-3.14, -9.75, 21.41], [-9.41, -5.1, 21.85], [-3.14, -6.59, 22.48], [-1.05, -1.94, 22.93], [-11.5, -12.46, 22.96], [-9.41, -9.04, 23.78], [-9.41, -5.89, 24.88], [-3.14, -3.41, 24.94], [-1.05, -0.04, 25.67], [-11.5, -10.59, 25.73], [-3.14, -7.39, 26.88], [-9.42, -4.04, 27.79], [-3.14, -1.48, 27.82], [-9.41, -9.85, 28.01], [-11.51, -11.33, 28.66], [-9.41, -6.7, 29.23], [-3.15, -4.17, 29.32], [-1.04, -0.62, 30.24], [-9.42, -10.79, 30.81], [-3.08, -8.21, 31.24], [-5.14, -8.55, 54.72], [-2.76, -8.44, 54.57], [-7.51, -0.02, 54.56], [-11.4, -10.74, 53.1], [-7.22, -10.74, 53.03], [-5.18, -10.72, 51.5], [-9.26, -10.76, 51.49], [-5.13, -12.91, 50.14], [-5.14, -8.57, 50.14], [-11.41, -12.84, 48.7], [-3.04, -8.65, 48.7], [-7.22, -10.74, 47.21], [-11.4, -10.74, 47.21], [-9.38, -10.74, 45.66], [-5.06, -10.74, 45.66], [-5.13, -8.57, 44.32], [-5.14, -12.91, 44.31], [-3.04, -8.49, 42.87], [-11.41, -12.99, 42.87], [-11.4, -10.74, 41.38], [-7.22, -10.74, 41.38], [-5.19, -10.74, 39.83], [-9.24, -10.74, 39.83], [-5.13, -12.91, 38.49], [-5.14, -8.57, 38.48], [-11.41, -12.87, 37.02], [-3.05, -8.66, 37.02], [-7.24, -10.75, 35.64], [-11.42, -10.77, 35.57], [-9.37, -10.66, 34.06], [-5.11, -10.9, 34.04], [-9.38, -8.35, 32.88], [-9.32, -12.89, 54.72], [-6.94, -12.78, 54.57], [-3.32, -4.36, 54.56], [-3.04, -2.05, 53.1], [-7.22, -2.06, 53.03], [-5.18, -2.03, 51.5], [-0.89, -2.07, 51.49], [-5.13, -4.22, 50.14], [-9.32, -12.91, 50.14], [-3.04, -4.15, 48.7], [-7.22, -12.99, 48.7], [-7.22, -2.06, 47.21], [-3.04, -2.06, 47.21], [-1.01, -2.05, 45.66], [-5.06, -2.05, 45.66], [-9.32, -12.91, 44.32], [-5.14, -4.23, 44.31], [-7.23, -12.84, 42.87], [-3.04, -4.3, 42.87], [-3.03, -2.06, 41.38], [-7.22, -2.06, 41.38], [-5.19, -2.05, 39.83], [-0.88, -2.05, 39.83], [-5.13, -4.22, 38.49], [-9.32, -12.91, 38.48], [-3.06, -4.12, 37.04], [-7.22, -12.99, 37.05], [-7.21, -2.07, 35.42], [-3.01, -2.04, 35.51], [-1.03, -2.3, 33.95], [-4.99, -1.8, 33.92], [-1.0, -0.08, 32.74], [-9.32, -4.21, 54.72], [-6.94, -4.09, 54.57], [-7.51, -8.71, 54.56], [-7.22, -6.4, 53.1], [-3.04, -6.4, 53.03], [-9.37, -6.38, 51.5], [-5.07, -6.41, 51.49], [-9.32, -8.57, 50.14], [-9.32, -4.23, 50.14], [-7.23, -8.49, 48.7], [-7.22, -4.3, 48.7], [-3.03, -6.4, 47.21], [-7.22, -6.4, 47.21], [-5.19, -6.39, 45.66], [-9.24, -6.4, 45.66], [-9.32, -4.22, 44.32], [-9.32, -8.57, 44.31], [-7.23, -4.15, 42.87], [-7.22, -8.65, 42.87], [-7.22, -6.4, 41.38], [-3.04, -6.4, 41.38], [-9.38, -6.39, 39.83], [-5.06, -6.4, 39.83], [-9.32, -8.57, 38.49], [-9.32, -4.23, 38.48], [-7.23, -8.48, 37.04], [-7.21, -4.27, 37.03], [-3.05, -6.36, 35.52], [-7.24, -6.37, 35.54], [-5.22, -6.63, 34.0], [-9.26, -6.14, 34.06], [-5.11, -4.22, 33.78]], "relaxed_positions_A": [[-5.24, -11.73, 6.72], [-7.34, -9.37, 7.25], [-7.31, -6.29, 7.96], [-5.24, -2.71, 8.78], [-7.33, -0.19, 8.82], [-5.25, -8.59, 9.35], [-7.33, -10.08, 10.03], [-5.22, -5.4, 10.26], [-7.33, -2.83, 10.31], [-5.23, -12.52, 11.19], [-5.23, -9.34, 12.32], [-7.32, -6.86, 12.38], [-5.23, -3.49, 13.11], [-7.32, -1.02, 13.17], [-7.32, -10.89, 14.27], [-5.23, -7.46, 15.09], [-7.32, -4.96, 15.13], [-5.23, -0.32, 15.57], [-7.32, -1.8, 16.2], [-5.23, -10.18, 16.64], [-7.32, -7.68, 16.68], [-5.23, -4.25, 17.5], [-5.23, -1.1, 18.6], [-7.32, -11.65, 18.66], [-5.23, -8.28, 19.39], [-7.32, -5.8, 19.45], [-7.32, -2.65, 20.55], [-5.23, -12.25, 21.37], [-7.32, -9.75, 21.41], [-5.23, -5.1, 21.85], [-7.32, -6.59, 22.48], [-5.23, -1.94, 22.93], [-7.32, -12.46, 22.96], [-5.23, -9.04, 23.78], [-5.23, -5.89, 24.88], [-7.32, -3.41, 24.94], [-5.23, -0.04, 25.67], [-7.32, -10.59, 25.73], [-7.31, -7.42, 26.83], [-5.23, -4.04, 27.69], [-7.32, -1.47, 27.81], [-5.23, -9.84, 28.02], [-7.32, -11.37, 28.71], [-5.23, -6.71, 29.19], [-7.32, -4.19, 29.31], [-5.23, -0.7, 30.08], [-5.21, -10.52, 30.9], [-7.37, -8.21, 31.23], [-9.43, -11.73, 6.72], [-3.15, -9.37, 7.25], [-3.13, -6.29, 7.96], [-1.06, -2.71, 8.78], [-3.14, -0.19, 8.82], [-9.43, -8.59, 9.35], [-11.51, -10.08, 10.03], [-9.41, -5.4, 10.26], [-3.15, -2.83, 10.31], [-9.41, -12.52, 11.19], [-9.41, -9.34, 12.32], [-3.14, -6.86, 12.38], [-9.41, -3.49, 13.11], [-3.14, -1.02, 13.17], [-11.5, -10.89, 14.27], [-9.41, -7.46, 15.09], [-3.14, -4.96, 15.13], [-1.05, -0.32, 15.57], [-3.14, -1.8, 16.2], [-9.41, -10.18, 16.64], [-3.14, -7.68, 16.68], [-9.41, -4.25, 17.5], [-1.05, -1.1, 18.6], [-11.5, -11.65, 18.66], [-9.41, -8.28, 19.39], [-3.14, -5.8, 19.45], [-3.14, -2.65, 20.55], [-9.41, -12.25, 21.37], [-3.14, -9.75, 21.41], [-9.41, -5.1, 21.85], [-3.14, -6.59, 22.48], [-1.05, -1.94, 22.93], [-11.5, -12.46, 22.96], [-9.41, -9.04, 23.78], [-9.41, -5.89, 24.88], [-3.14, -3.41, 24.94], [-1.05, -0.04, 25.67], [-11.5, -10.59, 25.73], [-3.14, -7.42, 26.83], [-9.41, -4.04, 27.7], [-3.14, -1.47, 27.82], [-9.41, -9.86, 28.03], [-11.5, -11.37, 28.7], [-9.41, -6.75, 29.17], [-3.14, -4.19, 29.3], [-1.05, -0.59, 30.3], [-9.42, -10.69, 30.88], [-3.08, -8.14, 31.29], [-5.14, -8.53, 54.81], [-2.76, -8.42, 54.66], [-7.52, -0.0, 54.65], [-11.41, -10.72, 53.2], [-7.23, -10.73, 53.13], [-5.19, -10.7, 51.59], [-9.27, -10.74, 51.58], [-5.14, -12.89, 50.24], [-5.14, -8.55, 50.24], [-11.42, -12.82, 48.79], [-3.05, -8.63, 48.79], [-7.23, -10.73, 47.3], [-11.41, -10.72, 47.3], [-9.39, -10.72, 45.76], [-5.07, -10.72, 45.75], [-5.14, -8.55, 44.41], [-5.14, -12.89, 44.41], [-3.05, -8.48, 42.96], [-11.42, -12.97, 42.96], [-11.41, -10.73, 41.47], [-7.23, -10.72, 41.47], [-5.2, -10.72, 39.93], [-9.25, -10.72, 39.92], [-5.14, -12.89, 38.58], [-5.14, -8.55, 38.58], [-11.41, -12.86, 37.12], [-3.06, -8.64, 37.12], [-7.23, -10.73, 35.72], [-11.42, -10.76, 35.67], [-9.37, -10.64, 34.14], [-5.09, -10.88, 34.1], [-9.37, -8.34, 32.96], [-9.33, -12.88, 54.81], [-6.95, -12.76, 54.66], [-3.33, -4.35, 54.65], [-3.04, -2.04, 53.2], [-7.23, -2.04, 53.13], [-5.19, -2.02, 51.59], [-0.9, -2.05, 51.58], [-5.14, -4.21, 50.24], [-9.33, -12.89, 50.24], [-3.05, -4.13, 48.79], [-7.23, -12.97, 48.79], [-7.23, -2.04, 47.3], [-3.04, -2.04, 47.3], [-1.02, -2.04, 45.76], [-5.07, -2.04, 45.75], [-9.33, -12.89, 44.41], [-5.14, -4.21, 44.41], [-7.24, -12.82, 42.96], [-3.05, -4.29, 42.96], [-3.04, -2.04, 41.47], [-7.23, -2.04, 41.47], [-5.2, -2.04, 39.93], [-0.89, -2.04, 39.92], [-5.14, -4.21, 38.58], [-9.33, -12.89, 38.58], [-3.06, -4.1, 37.15], [-7.23, -12.98, 37.14], [-7.21, -2.07, 35.52], [-3.02, -2.03, 35.6], [-1.04, -2.26, 34.03], [-5.01, -1.81, 33.99], [-0.99, -0.07, 32.81], [-9.33, -4.19, 54.81], [-6.95, -4.08, 54.66], [-7.52, -8.69, 54.65], [-7.23, -6.38, 53.2], [-3.05, -6.38, 53.13], [-9.38, -6.36, 51.59], [-5.08, -6.4, 51.58], [-9.33, -8.55, 50.24], [-9.33, -4.21, 50.24], [-7.24, -8.48, 48.79], [-7.23, -4.29, 48.79], [-3.04, -6.38, 47.3], [-7.23, -6.38, 47.3], [-5.2, -6.38, 45.76], [-9.25, -6.38, 45.75], [-9.33, -4.21, 44.41], [-9.33, -8.55, 44.41], [-7.24, -4.13, 42.96], [-7.23, -8.63, 42.96], [-7.23, -6.38, 41.47], [-3.04, -6.38, 41.47], [-9.39, -6.38, 39.93], [-5.07, -6.38, 39.92], [-9.33, -8.55, 38.58], [-9.33, -4.21, 38.58], [-7.24, -8.46, 37.14], [-7.22, -4.27, 37.14], [-3.07, -6.33, 35.62], [-7.25, -6.36, 35.64], [-5.24, -6.61, 34.08], [-9.26, -6.14, 34.14], [-5.1, -4.21, 33.77]], "largest_force_eV_per_A": 0.049}, "notes_on_the_results": {"warnings": ["Cu₂ZnSiTe₄'s bare levels, and so the dipole, are those of its partly filled plane, and may be far from a real surface's. So may the line-up, where the crystals hardly bond.", "The comparison with measurements had no search of the whole zone, and took every spin–orbit shift from r²SCAN, so it doesn't test how the edges of LaAsTe are found here."]}, "run_times": ["structure search with the learned potential PET-MAD and D3 (192 atoms): 251 s on 16 vCPUs (AMD EPYC).", "r²SCAN+rVV10 potentials and edges of a bulk crystal in our DFT code, 2 runs (8 to 12 atoms): 8 to 10 s each on 16 vCPUs (AMD EPYC, Intel Xeon).", "HSE06 band edges of a bulk crystal in our DFT code, 2 runs (8 to 12 atoms): 17 to 24 s each on 16 vCPUs (AMD EPYC).", "r²SCAN+rVV10 relaxation of a slab in our DFT code, 3 runs (96 to 192 atoms): 107 to 2,393 s each on 16 vCPUs (AMD EPYC, Intel Xeon).", "r²SCAN+rVV10 single point of a slab in our DFT code (192 atoms): 388 s on 60 vCPUs (Intel Xeon).", "r²SCAN+rVV10 single point of a slab in our DFT code, 2 runs (96 atoms): 119 to 134 s each on 16 vCPUs (AMD EPYC, Intel Xeon).", "r²SCAN+rVV10 single point of a slab in our DFT code, with no result as it stopped with an error, 2 runs: 832 to 952 s each on 16 vCPUs (AMD EPYC).", "HSE06 band edges of LaAsTe, at listed points and over the zone, in our DFT code (12 atoms): 36 s on 16 vCPUs (AMD EPYC).", "HSE06 band edges of LaAsTe over the zone, without and with spin–orbit coupling, each started from r²SCAN, in our DFT code (12 atoms): 912 s on 16 vCPUs (Intel Xeon).", "HSE06 band edges of Cu₂ZnSiTe₄, at listed points and over the zone, in our DFT code (8 atoms): 28 s on 16 vCPUs (AMD EPYC)."]}